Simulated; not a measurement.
{"formula": "BaS2F10", "space_group": "C2/c", "property": "effective masses", "method": {"name": "r²SCAN+rVV10 without spin–orbit coupling or phonons, as the bare bands' conductivity masses, averaged over each edge's carriers at 300 K", "program": "The DFT code and BoltzTraP2 26.3.1"}, "notes": ["The layers lie in the bc plane.", "A carrier's mass is the harmonic mean over directions.", "The distance to the next band is the least at one k-point, among the states within 0.1 eV of the edge.", "Values are capped at 50 mₑ. A heavier mass is only rough, and the interpolation's noise can make it far too light.", "Coordinates of k are in the reciprocal axes of the conventional cell.", "The remaining notes are on the crystal's structure and ground state.", "The gap of a halide in r²SCAN+rVV10 is typically 25 to 35% too narrow, by our tests."], "caution": "Some of these results are doubtful; see the notes after them.", "values": {"electron_mass_mₑ": 6.2, "electron_masses_by_direction_mₑ": {"along b": 3.5, "at 6° from a": 5.6, "at 6° from the normal to the ab plane": 46}, "electron_mass_within_layers_mₑ": 6.4, "electron_density_of_states_mass_mₑ": 9.8, "effective_density_of_conduction_states_at_300_K_per_cm3": 7.6e+20, "conduction_bottom_at": "zone-boundary point k = (0.5, 0.5, −0.5)", "distance_to_the_next_conduction_band_eV": 0.0, "hole_mass_mₑ": 11, "hole_masses_by_direction_mₑ": {"at 16° from the normal to the ab plane": 5.8, "at 16° from a": 10, "along b": "over 50"}, "hole_mass_within_layers_mₑ": 13, "hole_density_of_states_mass_mₑ": 14, "effective_density_of_valence_states_at_300_K_per_cm3": 1.3e+21, "valence_top_at": "Γ", "distance_to_the_next_valence_band_eV": 0.0}, "structure": {"cell": {"a": 16.582, "b": 4.503, "c": 10.429, "beta": 108.05}, "sites": [["Ba", "4e", 0, 0.0813, 0.25], ["S", "8f", 0.1506, 0.4371, 0.5455], ["F", "8f", 0.064, 0.2698, 0.5421], ["F", "8f", 0.0707, 0.4088, 0.8663], ["F", "8f", 0.1154, 0.2915, 0.137], ["F", "8f", 0.1665, 0.1372, 0.4548], ["F", "8f", 0.1998, 0.2743, 0.6832]], "relaxed_in": "r²SCAN+rVV10", "starting_structure": "a guess, made by putting other elements into another crystal's structure, and relaxing or resizing it with learned potentials"}, "ground_state": {"method": "r²SCAN+rVV10", "program": "dft", "energy_above_hull_meV_per_atom": 84, "magnetic_order": "none"}, "notes_on_the_results": {"notes": ["Holes, whose edge lies at Γ: 5.83 mₑ at 16° from the normal to the ab plane, 10.1 at 16° from a and 140 along b, with a harmonic mean of 10.8. Within the layers the mass runs from 6.75 mₑ along c to 140 along b, with a harmonic mean of 12.9, or 11.9 with the heavier counted as 50. Their density-of-states mass, with all bands and valleys, is 14.1 mₑ. At the edge's own wavevector, the next band lies 0.11 eV lower. Among the states within 0.1 eV of the edge, that vertical distance falls to zero.", "HSE06 puts the conduction bottom near k = (1, 0.44, 0), so the electrons' masses may differ from these.", "HSE06 puts the valence top near k = (1, 0.44, 0), so the holes' masses may differ from these.", "The remaining notes are on the crystal's structure and ground state.", "The crystal's relaxation moved far from the starting structure."], "on_the_method": {"known_error": "We have no test on bands as narrow as its electrons' and holes', whose masses depend strongly on the functional, and whose real carriers often hop as small polarons."}}, "run_times": {"this_property": ["r²SCAN+rVV10 single point with band energies, 6 runs (26 atoms, 25 k-points): from 9 s (bands at 22 k-points) to 33 s (bands at 320 k-points) on 16 vCPUs (AMD EPYC), summing to 2.1 min.", "BoltzTraP2, band interpolation and Boltzmann transport (26 atoms, 8 bands, 581 irreducible k-points): 19 s on 4 vCPUs (AMD EPYC).", "Together these used 35 vCPU-minutes."]}}